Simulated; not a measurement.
{"material": "R-3m B₆P(0001) on Fm-3m HfO₂(111)", "family": "junctions of semiconductors and insulators", "design": {"substrate": "HfO2 Fm-3m", "film": "B6P", "fit": 1}, "method": "One abrupt interface between two stoichiometric slabs in vacuum, at 0 K, with the film strained to the substrate. Indices are on the axes of each space group's standard setting. Each crystal was relaxed beforehand in r²SCAN+rVV10 in VASP. The learned potential PET-MAD ranked its faces and endings, and with D3 chose the arrangement, and but for magnetic metals and some other magnets set the film's thinning and inner displacements and each slab's far face, which DFT holds as they are. r²SCAN+rVV10 in our DFT code (PAW, 480 eV, dipole correction) relaxed up to 6 Å on each side of the interface, and the same atoms of each slab alone, for up to three pairs of endings. The values are those of the pair with the highest work of separation less the cost of its two cuts, which is the potential's less what the bare slabs gain in DFT. Band edges are those of the unstrained bulk crystals in HSE06, plus any spin–orbit shift from r²SCAN in VASP, lined up by the atoms' potentials in each slab's middle, and followed to the interface along any field there.", "check_against_measurements": {"summary": "The valence offsets were compared with published measurements on 103 pairs, whatever face was measured, and the conduction offsets on 40, many of them derived from measured gaps. They were 0.91 and 0.93 eV off (root mean square). Half of the valence offsets were within 0.38 eV, but 19 missed by over 1 eV, and the worst by 3.9 eV. Sorted afterwards, those with a face that is said to be made neutral by a partly filled plane, or with a warning of a field, did no better than predicting no change, and those with a gap of over 6 eV were about 1.2 eV off. The work and the dipole are unchecked. About a fifth of the library was added after this comparison: most of its magnets, ordered alloys and semimetals, every crystal of over 24 atoms, and those with Pr, Nd or a noble gas.", "properties": {"valence offset": {"bar": "missed, with a mean error in a change of 0.92 eV, against a bar of 0.35 and 1.76 for predicting no change", "least_change_taken_as_resolved": "0.95 eV"}, "conduction offset": {"bar": "missed, with a mean error in a change of 0.70 eV, against a bar of 0.35 and 1.42 for predicting no change", "least_change_taken_as_resolved": "0.95 eV"}}}, "known_limit": "Our DFT code often warns that a k-mesh, which is shifted off Γ, lacks the crystal's symmetry. For 107 bulk crystals with that warning, the HSE06 gaps were within 0.1 eV of VASP's. Its effect on the slabs is untested.", "warnings": ["Nothing tests how far the two crystals would react in time, or whether this interface could be grown. Other faces, endings or oxygen contents can give very different values."], "caution": "Some of these results are doubtful; see the notes after them.", "substrate": {"formula": "HfO2", "space_group": "Fm-3m", "lattice_lengths_A": [5.038, 5.038, 5.038], "face": "(111)", "cells_in_the_ending": 1, "outer_planes_before_relaxing": "O, Hf at 0.7 Å, O at 1.5 Å, O at 2.9 Å", "on_the_relaxed_bare_face": "each element's outermost atom lies at a depth of 0.0 Å for O and 0.8 Å for Hf", "hse06_gap_eV": 5.43, "r2scan_rvv10_gap_without_spin_orbit_coupling_eV": 4.29, "spin_orbit_coupling_included": true, "bare_ionisation_energy_eV": 7.87, "bare_electron_affinity_eV": 2.43}, "film": {"formula": "B6P", "space_group": "R-3m", "lattice_lengths_A": [5.972, 5.972, 11.814], "face": "(0001)", "cells_in_the_ending": 1, "outer_planes_before_relaxing": "B₃, P at 0.5 Å, B₃ at 1.1 Å, B₃ at 1.7 Å", "on_the_relaxed_bare_face": "each element's outermost atom lies at a depth of 0.0 Å for B and 0.2 Å for P", "note": "The lattice lengths are the unstrained crystal's, and the bare levels the strained film's.", "hse06_gap_eV": 3.2, "r2scan_rvv10_gap_without_spin_orbit_coupling_eV": 2.64, "spin_orbit_coupling_included": false, "bare_ionisation_energy_eV": 7.21, "bare_electron_affinity_eV": 4.0}, "fit": "1 cell of B₆P(0001) on 3 of HfO₂(111), with [2-1-10] along [1-21], in 33.0 Å² and 133 atoms; the film is strained by +3.3% and +3.3% in the plane and −1.1% along its normal", "values": {"valence_offset_eV": 1.96, "conduction_offset_eV": -0.27, "work_of_separation_J_per_m2": 1.97, "shortest_distance_across_A": 1.39, "interface_dipole_eV": 1.3, "alignment": "straddling (type I), with the lower conduction edge in B₆P and the higher valence edge in B₆P"}, "standard_errors": {}, "definitions": {"valence_offset_eV": "The film's valence edge less the substrate's.", "conduction_offset_eV": "The film's conduction edge less the substrate's.", "work_of_separation_J_per_m2": "The energy to part the interface into two relaxed slabs, with the film still strained.", "shortest_distance_across_A": "The shortest distance between an atom of the substrate and one of the film.", "interface_dipole_eV": "How far joining raises the film's levels against the substrate's, from where a common vacuum level puts them."}, "search": ["the learned potential PET-MAD, with D3's dispersion, relaxed 32 placings, and has a work of separation of 2.79 J/m² for this one", "HfO₂ ends, before relaxing and in one cell of its face, in O, Hf at 0.7 Å, O at 1.5 Å, O at 2.9 Å", "B₆P ends, before relaxing and in one cell of its face, in B₃, P at 0.5 Å, B₃ at 1.1 Å, B₃ at 1.7 Å"], "other_endings": [], "bonding": "shortest distance across 1.39 Å (B–O, the film's atom first); contacts within 1.17 times their covalent radii and 0.7 Å of both atoms' shortest: B–O 9.1 per nm² at 1.39–1.48 Å, P–Hf 3.0 per nm² at 2.93 Å", "structure": {"cell_A": [[0.0, 6.17, 0.0], [-5.344, -3.085, 0.0], [0.0, 0.0, 51.84]], "symbols": "O Hf O O Hf O O Hf O O Hf O O Hf O O Hf O O Hf O O Hf O O Hf O O Hf O O Hf O O Hf O O Hf O O Hf O O Hf O O Hf O O Hf O O Hf O O Hf O O Hf O O Hf O B B B P B B B B B B P B B B B B B P B B B B B B P B B B B B B P B B B B B B P B B B B B B P B B B B B B P B B B B B B P B B B B B B P B B B", "substrate_atoms": 63, "positions_from_the_learned_potential_A": [[-3.56, 2.06, 6.61], [-3.57, -0.01, 7.41], [-1.78, 1.03, 8.15], [-3.56, -0.0, 9.55], [-1.79, 1.03, 10.29], [-3.56, 2.06, 11.02], [-1.78, 1.03, 12.48], [-3.56, 2.06, 13.21], [-3.56, 0.0, 13.94], [-3.56, 2.06, 15.39], [-3.56, 0.0, 16.12], [-1.78, 1.03, 16.85], [-3.56, 0.0, 18.3], [-1.78, 1.03, 19.03], [-3.56, 2.06, 19.76], [-1.75, 1.06, 21.26], [-3.56, 2.0, 21.87], [-3.56, 0.0, 22.57], [-3.57, 1.89, 24.25], [-3.56, 0.0, 24.98], [-1.38, 1.3, 25.92], [-5.34, -1.03, 6.61], [-0.0, 6.16, 7.41], [-3.56, 4.11, 8.15], [-5.34, 3.08, 9.55], [-3.57, -2.06, 10.29], [-0.0, 2.06, 11.02], [-3.56, -2.06, 12.48], [-5.34, -1.03, 13.21], [-0.0, 0.0, 13.94], [-5.34, -1.03, 15.39], [-0.0, 0.0, 16.12], [-3.56, -2.06, 16.85], [-0.0, 0.0, 18.3], [-3.56, 4.11, 19.03], [-5.34, -1.03, 19.76], [-3.56, 4.07, 21.26], [-5.3, -1.0, 21.87], [-5.34, 3.08, 22.76], [-5.19, -0.96, 24.25], [-0.0, 0.0, 24.78], [-3.53, 3.64, 25.92], [-1.78, 5.14, 6.61], [-1.78, 3.08, 7.41], [-5.34, 1.03, 8.15], [-1.78, 3.08, 9.55], [-0.01, 4.11, 10.29], [-1.78, 5.14, 11.02], [-0.0, 4.11, 12.48], [-1.78, -1.03, 13.21], [-1.78, 3.09, 13.94], [-1.78, -1.03, 15.39], [-1.78, 3.09, 16.12], [-0.0, 4.11, 16.85], [-1.78, 3.09, 18.3], [0.0, 4.11, 19.03], [-1.78, -1.03, 19.76], [-0.04, 4.13, 21.26], [-1.83, -1.0, 21.87], [-1.78, 3.09, 22.81], [-1.92, -0.93, 24.26], [-1.78, 3.09, 24.85], [-0.42, 4.33, 25.92], [-3.09, 0.81, 45.22], [-4.5, 0.01, 45.22], [-3.1, -0.8, 45.23], [-0.0, 0.0, 44.99], [-4.43, -1.5, 44.34], [-1.82, 0.0, 44.34], [-4.43, 1.51, 44.34], [-2.72, 1.47, 43.67], [-5.25, 0.0, 43.67], [-2.72, -1.46, 43.68], [-1.78, 3.09, 43.17], [-4.12, -0.95, 42.64], [-2.46, 0.0, 42.64], [-4.11, 0.96, 42.64], [-4.79, -2.11, 41.51], [-1.12, -0.0, 41.51], [-4.78, 2.12, 41.51], [-1.78, 3.09, 40.92], [-0.82, 4.74, 40.48], [-3.7, 3.1, 40.48], [-0.84, 1.43, 40.48], [-4.53, -1.65, 39.8], [-1.65, -0.01, 39.8], [-4.51, 1.67, 39.8], [-3.56, 0.0, 39.32], [-0.55, 5.21, 38.76], [-4.24, 3.09, 38.76], [-0.56, 0.96, 38.75], [-1.23, 4.05, 37.62], [-2.89, 3.09, 37.63], [-1.22, 2.13, 37.62], [-3.56, 0.0, 37.07], [-2.6, 1.66, 36.58], [-0.13, 3.1, 36.58], [-2.62, 4.51, 36.58], [-0.97, 4.52, 35.9], [-3.43, 3.08, 35.9], [-0.95, 1.67, 35.9], [-0.0, 0.0, 35.42], [-2.34, 2.13, 34.86], [-0.67, 3.09, 34.86], [-2.34, 4.05, 34.86], [-3.01, 0.97, 33.73], [-4.67, 0.0, 33.73], [-3.01, -0.96, 33.73], [-0.0, 0.0, 33.17], [-4.38, -1.43, 32.69], [-1.92, 0.01, 32.69], [-4.4, 1.43, 32.69], [-2.75, 1.44, 32.01], [-5.21, -0.01, 32.01], [-2.73, -1.42, 32.01], [-1.78, 3.09, 31.56], [-4.13, -0.96, 30.97], [-2.45, -0.01, 30.97], [-4.12, 0.97, 30.97], [-4.82, -2.11, 29.85], [-1.11, -0.03, 29.84], [-4.76, 2.15, 29.84], [-1.78, 3.08, 29.31], [-0.77, 4.69, 28.81], [-3.68, 3.16, 28.82], [-0.89, 1.41, 28.82], [-4.6, -1.57, 28.17], [-1.69, -0.11, 28.17], [-4.4, 1.68, 28.17], [-3.56, 0.0, 27.61], [-0.39, 5.17, 27.15], [-4.28, 3.25, 27.15], [-0.67, 0.84, 27.15]], "relaxed_positions_A": [[-3.56, 2.06, 6.61], [-3.57, -0.01, 7.41], [-1.78, 1.03, 8.15], [-3.56, -0.0, 9.55], [-1.79, 1.03, 10.29], [-3.56, 2.06, 11.02], [-1.78, 1.03, 12.48], [-3.56, 2.06, 13.21], [-3.56, 0.0, 13.94], [-3.56, 2.06, 15.39], [-3.56, 0.0, 16.12], [-1.78, 1.03, 16.85], [-3.56, 0.0, 18.3], [-1.78, 1.03, 19.03], [-3.56, 2.06, 19.76], [-1.78, 1.06, 21.25], [-3.54, 2.04, 21.98], [-3.56, -0.09, 22.67], [-3.45, 1.83, 24.18], [-3.77, -0.29, 24.97], [0.02, 1.25, 26.27], [-5.34, -1.03, 6.61], [-0.0, 6.16, 7.41], [-3.56, 4.11, 8.15], [-5.34, 3.08, 9.55], [-3.57, -2.06, 10.29], [-0.0, 2.06, 11.02], [-3.56, -2.06, 12.48], [-5.34, -1.03, 13.21], [0.0, 0.0, 13.94], [-5.34, -1.03, 15.39], [0.0, 0.0, 16.12], [-3.56, -2.06, 16.85], [0.0, 0.0, 18.3], [-3.56, 4.11, 19.03], [-5.34, -1.03, 19.76], [-3.61, 4.1, 21.17], [-5.32, -1.0, 21.94], [-5.33, 3.03, 22.7], [-5.54, -0.93, 24.08], [0.27, -0.05, 24.76], [-2.63, 2.72, 26.48], [-1.78, 5.14, 6.61], [-1.78, 3.08, 7.41], [-5.34, 1.03, 8.15], [-1.78, 3.08, 9.55], [-0.01, 4.11, 10.29], [-1.78, 5.14, 11.02], [0.0, 4.11, 12.48], [-1.78, -1.03, 13.21], [-1.78, 3.09, 13.94], [-1.78, -1.03, 15.39], [-1.78, 3.09, 16.12], [0.0, 4.11, 16.85], [-1.78, 3.09, 18.3], [0.0, 4.11, 19.03], [-1.78, -1.03, 19.76], [0.02, 4.1, 21.21], [-1.83, -1.01, 21.9], [-1.85, 3.23, 22.66], [-1.77, -0.77, 24.47], [-1.87, 3.31, 24.83], [0.02, 4.2, 25.98], [-2.47, 0.3, 45.53], [-3.87, -0.5, 45.53], [-2.47, -1.32, 45.53], [0.62, -0.51, 45.3], [-3.81, -2.01, 44.64], [-1.2, -0.51, 44.64], [-3.81, 1.0, 44.64], [-2.09, 0.96, 43.98], [-4.63, -0.51, 43.98], [-2.09, -1.97, 43.98], [-1.16, 2.58, 43.48], [-3.49, -1.47, 42.95], [-1.84, -0.51, 42.95], [-3.49, 0.45, 42.95], [-4.17, -2.62, 41.82], [-0.5, -0.51, 41.82], [-4.16, 1.61, 41.82], [-1.16, 2.57, 41.22], [-0.19, 4.23, 40.78], [-3.07, 2.59, 40.78], [-0.21, 0.91, 40.78], [-3.91, -2.16, 40.1], [-1.03, -0.52, 40.1], [-3.89, 1.15, 40.1], [-2.94, -0.51, 39.62], [0.07, 4.7, 39.06], [-3.61, 2.58, 39.06], [0.07, 0.45, 39.06], [-0.61, 3.54, 37.93], [-2.27, 2.57, 37.93], [-0.6, 1.62, 37.93], [-2.94, -0.51, 37.37], [-1.97, 1.14, 36.89], [0.49, 2.59, 36.89], [-1.99, 4.0, 36.89], [-0.34, 4.01, 36.21], [-2.81, 2.57, 36.21], [-0.33, 1.15, 36.21], [0.62, -0.51, 35.72], [-1.71, 1.61, 35.16], [-0.05, 2.58, 35.16], [-1.72, 3.54, 35.16], [-2.39, 0.46, 34.03], [-4.05, -0.51, 34.03], [-2.38, -1.47, 34.03], [0.62, -0.51, 33.48], [-3.76, -1.94, 32.99], [-1.29, -0.5, 32.99], [-3.77, 0.91, 32.99], [-2.12, 0.92, 32.31], [-4.59, -0.52, 32.31], [-2.11, -1.93, 32.31], [-1.15, 2.58, 31.83], [-3.5, -1.48, 31.28], [-1.84, -0.51, 31.25], [-3.51, 0.44, 31.26], [-4.18, -2.64, 30.17], [-0.51, -0.52, 30.09], [-4.18, 1.6, 30.13], [-1.14, 2.58, 29.57], [-0.19, 4.23, 29.02], [-3.05, 2.58, 29.17], [-0.19, 0.93, 29.09], [-3.83, -2.12, 28.51], [-1.02, -0.49, 28.33], [-3.84, 1.13, 28.43], [-2.93, -0.49, 27.78], [0.21, 4.8, 27.32], [-3.56, 2.62, 27.5], [0.22, 0.46, 27.43]], "largest_force_eV_per_A": 0.063}, "notes_on_the_results": {"warnings": ["The joined cell has rearranged, moving an atom of O in HfO₂ by 1.9 Å, and another search could end elsewhere.", "The crystals have begun to react or mix, and the values include that. These atoms have lost at least half of their shortest bonds to their own crystal, and are bonded to the other: 1 O of HfO₂ (from Hf to B)."]}, "run_times": ["structure search with the learned potential PET-MAD and D3 (133 atoms): 494 s on 16 vCPUs (AMD EPYC).", "r²SCAN+rVV10 potentials and edges of a bulk crystal in our DFT code, 2 runs (3 to 14 atoms): 3 to 7 s each on 16 vCPUs (AMD EPYC, Intel Xeon).", "HSE06 band edges of a bulk crystal in our DFT code, 2 runs (3 to 14 atoms): 8 s each on 16 vCPUs (AMD EPYC, Intel Xeon).", "r²SCAN+rVV10 relaxation of a slab in our DFT code, 4 runs (63 to 133 atoms): 114 to 2,270 s each on 16 vCPUs (AMD EPYC, Intel Xeon).", "r²SCAN+rVV10 single point of a slab in our DFT code, 3 runs (63 to 133 atoms): 17 to 118 s each on 16 vCPUs (AMD EPYC, Intel Xeon)."]}